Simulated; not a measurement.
{"material": "P2₁/c As₂S₃(010) on Pmc2₁ ScAlN₂(110) [wurtzite (10-10)]", "family": "junctions of semiconductors and insulators", "design": {"substrate": "ScAlN2", "film": "As2S3", "fit": 1}, "method": "One abrupt interface between two stoichiometric slabs in vacuum, at 0 K, with the film strained to the substrate. Indices are on the axes of each space group's standard setting. Each crystal was relaxed beforehand in r²SCAN+rVV10 in VASP. The learned potential PET-MAD ranked its faces and endings, and with D3 chose the arrangement, and but for magnetic metals and some other magnets set the film's thinning and inner displacements and each slab's far face, which DFT holds as they are. r²SCAN+rVV10 in our DFT code (PAW, 480 eV, dipole correction) relaxed up to 6 Å on each side of the interface, and the same atoms of each slab alone, for up to three pairs of endings. The values are those of the pair with the highest work of separation less the cost of its two cuts, which is the potential's less what the bare slabs gain in DFT. Band edges are those of the unstrained bulk crystals in HSE06, plus any spin–orbit shift from r²SCAN in VASP, lined up by the atoms' potentials in each slab's middle, and followed to the interface along any field there.", "check_against_measurements": {"summary": "The valence offsets were compared with published measurements on 103 pairs, whatever face was measured, and the conduction offsets on 40, many of them derived from measured gaps. They were 0.91 and 0.93 eV off (root mean square). Half of the valence offsets were within 0.38 eV, but 19 missed by over 1 eV, and the worst by 3.9 eV. Sorted afterwards, those with a face that is said to be made neutral by a partly filled plane, or with a warning of a field, did no better than predicting no change, and those with a gap of over 6 eV were about 1.2 eV off. The work and the dipole are unchecked. About a fifth of the library was added after this comparison: most of its magnets, ordered alloys and semimetals, every crystal of over 24 atoms, and those with Pr, Nd or a noble gas.", "properties": {"valence offset": {"bar": "missed, with a mean error in a change of 0.92 eV, against a bar of 0.35 and 1.76 for predicting no change", "least_change_taken_as_resolved": "0.95 eV"}, "conduction offset": {"bar": "missed, with a mean error in a change of 0.70 eV, against a bar of 0.35 and 1.42 for predicting no change", "least_change_taken_as_resolved": "0.95 eV"}}}, "warnings": ["ScAlN₂ is a small ordered cell, which stands for a crystal whose mixed atoms are usually disordered. Its gap and band edges may differ from a random one's by a few tenths of an eV.", "Nothing tests how far the two crystals would react in time, or whether this interface could be grown. Other faces, endings or oxygen contents can give very different values."], "caution": "Some of these results are doubtful; see the notes after them.", "substrate": {"formula": "ScAlN2", "space_group": "Pmc2_1", "lattice_lengths_A": [3.322, 5.916, 4.934], "face": "(110)", "cells_in_the_ending": 1, "outer_planes_before_relaxing": "ScAlN₂, ScAlN₂ at 1.0 Å, ScAlN₂ at 3.0 Å", "on_the_relaxed_bare_face": "each element's outermost atom lies at a depth of 0.0 Å for Sc, 0.1 Å for N and 0.5 Å for Al", "hse06_gap_eV": 4.21, "r2scan_rvv10_gap_without_spin_orbit_coupling_eV": 3.37, "spin_orbit_coupling_included": false, "bare_ionisation_energy_eV": 5.17, "bare_electron_affinity_eV": 0.96}, "film": {"formula": "As2S3", "space_group": "P2_1/c", "lattice_lengths_A": [4.258, 9.609, 12.206], "face": "(010)", "cells_in_the_ending": 1, "outer_planes_before_relaxing": "S₂, As₂S at 0.9 Å, As₂S at 2.0 Å, S₂ at 2.7 Å", "on_the_relaxed_bare_face": "each element's outermost atom lies at a depth of 0.0 Å for S and 0.7 Å for As", "note": "The lattice lengths are the unstrained crystal's, and the bare levels the strained film's.", "hse06_gap_eV": 2.7, "r2scan_rvv10_gap_without_spin_orbit_coupling_eV": 2.06, "spin_orbit_coupling_included": true, "bare_ionisation_energy_eV": 6.34, "bare_electron_affinity_eV": 3.64}, "fit": "2 cells of As₂S₃(010) on 3 of ScAlN₂(110), with [100] along [1-11], in 100.4 Å² and 248 atoms; the film is strained by +4.5% and −1.7% in the plane and −0.9% along its normal", "values": {"valence_offset_eV": 0.13, "conduction_offset_eV": -1.38, "work_of_separation_J_per_m2": 0.91, "shortest_distance_across_A": 1.84, "interface_dipole_eV": 1.3, "alignment": "between types I and II, as the two valence edges are nearly level"}, "standard_errors": {}, "definitions": {"valence_offset_eV": "The film's valence edge less the substrate's.", "conduction_offset_eV": "The film's conduction edge less the substrate's.", "work_of_separation_J_per_m2": "The energy to part the interface into two relaxed slabs, with the film still strained.", "shortest_distance_across_A": "The shortest distance between an atom of the substrate and one of the film.", "interface_dipole_eV": "How far joining raises the film's levels against the substrate's, from where a common vacuum level puts them."}, "search": ["the learned potential PET-MAD, with D3's dispersion, relaxed 32 placings, and has a work of separation of 0.97 J/m² for this one", "ScAlN₂ ends, before relaxing and in one cell of its face, in ScAlN₂, ScAlN₂ at 1.0 Å, ScAlN₂ at 3.0 Å", "As₂S₃ ends, before relaxing and in one cell of its face, in S₂, As₂S at 0.9 Å, As₂S at 2.0 Å, S₂ at 2.7 Å", "ScAlN₂'s indices are on its ordered cell's axes, and its (110) is the (10-10) face of its parent wurtzite"], "other_endings": [], "bonding": "shortest distance across 1.84 Å (As–N, the film's atom first); contacts within 1.17 times their covalent radii and 0.7 Å of both atoms' shortest: As–N 2.0 per nm² at 1.84–1.88 Å, S–Al 3.0 per nm² at 2.41–2.53 Å, S–Sc 4.0 per nm² at 2.60–3.19 Å, As–Sc 1.0 per nm² at 3.02 Å", "structure": {"cell_A": [[4.934, 6.784, 0.0], [-9.868, 6.784, 0.0], [0.0, 0.0, 51.2]], "symbols": "N Sc Al N N Al Sc N N Sc Al N N Al Sc N N Sc Al N N Al Sc N N Sc Al N N Al Sc N N Sc Al N N Al Sc N N Sc Al N N Al Sc N N Sc Al N N Al Sc N N Sc Al N N Al Sc N N Sc Al N N Al Sc N N Sc Al N N Al Sc N N Sc Al N N Al Sc N N Sc Al N N Al Sc N N Sc Al N N Al Sc N N Sc Al N N Al Sc N N Sc Al N N Al Sc N N Sc Al N N Al Sc N N Sc Al N N Al Sc N N Sc Al N N Al Sc N N Sc Al N N Al Sc N N Sc Al N N Al Sc N N Sc Al N N Al Sc N S S As As S S As As S S S S As As S S As As S S S S As As S S As As S S S S As As S S As As S S S S As As S S As As S S S S As As S S As As S S S S As As S S As As S S S S As As S S As As S S", "substrate_atoms": 168, "positions_from_the_learned_potential_A": [[-5.37, 4.73, 6.92], [-2.42, 11.46, 6.76], [-2.27, 8.01, 7.25], [-0.53, 7.91, 6.88], [-7.93, 6.41, 7.7], [-4.9, 13.14, 7.73], [-0.01, 9.66, 7.75], [-2.77, 9.68, 7.86], [-5.26, 6.38, 9.69], [-7.41, 6.29, 9.72], [-2.37, 9.66, 9.78], [-0.5, 9.54, 9.78], [-2.96, 8.08, 10.59], [-4.86, 7.99, 10.66], [-4.94, 4.52, 10.7], [-2.78, 11.26, 10.74], [-0.31, 8.01, 12.56], [-2.47, 7.97, 12.58], [-2.38, 11.28, 12.63], [-5.43, 4.39, 12.69], [-2.96, 9.74, 13.5], [-4.84, 9.63, 13.56], [-4.94, 6.16, 13.6], [-7.71, 6.12, 13.62], [-0.31, 9.64, 15.46], [-2.47, 9.59, 15.48], [-7.31, 6.12, 15.53], [-5.43, 6.02, 15.58], [-2.96, 11.36, 16.39], [-4.84, 11.26, 16.45], [-0.0, 7.78, 16.5], [-2.77, 7.74, 16.52], [-5.24, 4.48, 18.35], [-2.47, 11.22, 18.38], [-2.38, 7.75, 18.42], [-0.5, 7.64, 18.48], [-7.9, 6.2, 19.29], [-4.84, 12.88, 19.35], [-0.0, 9.41, 19.39], [-2.77, 9.37, 19.42], [-5.23, 6.1, 21.24], [-7.4, 6.06, 21.29], [-2.36, 9.42, 21.32], [-0.48, 9.34, 21.42], [-2.99, 7.92, 22.18], [-4.87, 7.73, 22.2], [-4.88, 4.32, 22.36], [-2.82, 10.99, 22.35], [-0.26, 7.75, 24.22], [-2.42, 7.72, 24.12], [-2.49, 11.05, 24.27], [-5.57, 4.15, 24.38], [-3.17, 9.43, 25.29], [-5.02, 9.25, 24.91], [-4.93, 6.0, 25.19], [-7.98, 5.84, 25.07], [-5.37, 11.51, 6.92], [2.52, 4.68, 6.76], [-7.2, 8.01, 7.25], [-5.46, 7.91, 6.88], [1.93, 6.41, 7.7], [0.04, 6.36, 7.73], [-4.94, 9.66, 7.75], [-7.7, 9.68, 7.86], [4.61, 6.38, 9.69], [2.46, 6.29, 9.72], [-7.3, 9.66, 9.78], [-5.43, 9.54, 9.78], [-7.9, 8.08, 10.59], [0.08, 1.21, 10.66], [-4.94, 11.3, 10.7], [2.16, 4.48, 10.74], [-5.24, 8.01, 12.56], [-7.4, 7.97, 12.58], [2.56, 4.5, 12.63], [-5.43, 11.18, 12.69], [1.97, 2.95, 13.5], [0.09, 2.85, 13.56], [-4.94, 12.94, 13.6], [2.16, 6.12, 13.62], [-5.24, 9.64, 15.46], [-7.4, 9.59, 15.48], [2.56, 6.12, 15.53], [-5.43, 12.8, 15.58], [1.97, 4.58, 16.39], [0.09, 4.47, 16.45], [-4.94, 7.78, 16.5], [-7.71, 7.74, 16.52], [-5.24, 11.26, 18.35], [2.46, 4.44, 18.38], [-7.31, 7.75, 18.42], [-5.43, 7.64, 18.48], [1.97, 6.2, 19.29], [0.09, 6.1, 19.35], [-4.94, 9.41, 19.39], [-7.71, 9.37, 19.42], [-5.25, 12.89, 21.25], [2.46, 6.08, 21.27], [-7.34, 9.36, 21.3], [-5.46, 9.29, 21.36], [-7.91, 7.82, 22.21], [0.09, 0.95, 22.21], [-4.94, 11.05, 22.26], [2.1, 4.2, 22.2], [-5.42, 7.7, 24.02], [-7.56, 7.66, 24.24], [2.48, 4.31, 24.02], [-5.51, 10.9, 24.27], [1.89, 2.84, 25.09], [-0.01, 2.7, 24.94], [-5.07, 12.71, 25.22], [2.11, 5.87, 24.94], [-0.44, 4.73, 6.92], [-2.42, 4.68, 6.76], [2.67, 8.01, 7.25], [-0.53, 1.12, 6.88], [-3.0, 6.41, 7.7], [-4.9, 6.36, 7.73], [-0.01, 2.88, 7.75], [-2.77, 2.9, 7.86], [-0.33, 6.38, 9.69], [-2.48, 6.29, 9.72], [-2.37, 2.87, 9.78], [-0.5, 2.75, 9.78], [1.97, 8.08, 10.59], [0.08, 7.99, 10.66], [-0.01, 4.52, 10.7], [-2.78, 4.48, 10.74], [-0.31, 1.23, 12.56], [2.46, 7.97, 12.58], [-2.38, 4.5, 12.63], [-0.5, 4.39, 12.69], [-2.96, 2.95, 13.5], [0.09, 9.63, 13.56], [-0.0, 6.16, 13.6], [-2.77, 6.12, 13.62], [-0.31, 2.85, 15.46], [-2.47, 2.81, 15.48], [-2.38, 6.12, 15.53], [-0.5, 6.02, 15.58], [-2.96, 4.58, 16.39], [-4.84, 4.47, 16.45], [-0.0, 1.0, 16.5], [2.16, 7.74, 16.52], [-0.31, 4.48, 18.35], [-2.47, 4.44, 18.38], [2.56, 7.75, 18.42], [-0.5, 0.86, 18.48], [-2.96, 6.2, 19.29], [-4.84, 6.1, 19.35], [-0.0, 2.63, 19.39], [-2.77, 2.59, 19.42], [-0.33, 6.16, 21.24], [-2.51, 6.11, 21.3], [-2.37, 2.57, 21.28], [-0.48, 2.5, 21.37], [1.98, 7.84, 22.19], [0.11, 7.76, 22.24], [-0.07, 4.33, 22.23], [-2.72, 4.18, 22.17], [-0.27, 1.02, 24.14], [2.46, 7.78, 24.19], [-2.38, 4.27, 24.08], [-0.5, 4.33, 24.27], [-2.9, 2.78, 25.02], [0.24, 9.44, 24.97], [0.17, 5.98, 25.38], [-3.14, 5.9, 24.37], [-6.08, 8.52, 44.44], [-0.67, 4.77, 44.35], [-5.65, 6.38, 43.72], [-2.84, 4.48, 43.64], [0.15, 1.37, 43.48], [-3.54, 6.47, 42.7], [-4.08, 12.96, 42.48], [3.03, 8.06, 42.44], [-6.83, 6.48, 41.8], [-2.37, 3.42, 41.69], [0.6, 1.55, 39.69], [-4.81, 5.27, 39.51], [0.13, 3.69, 38.94], [-2.65, 5.56, 38.83], [-3.17, 12.06, 38.69], [-1.93, 3.58, 37.86], [-8.82, 7.26, 37.72], [-6.04, 5.38, 37.61], [3.82, 6.96, 37.04], [-0.64, 10.03, 36.86], [-6.07, 8.62, 34.92], [-0.66, 4.89, 34.74], [-5.6, 6.48, 34.17], [-2.83, 4.6, 34.07], [0.17, 1.49, 33.92], [-3.54, 6.58, 33.09], [-8.99, 6.29, 32.95], [-1.89, 1.39, 32.84], [-6.83, 6.59, 32.27], [-2.37, 3.53, 32.1], [0.33, 1.52, 30.19], [-4.9, 5.56, 29.8], [-0.27, 3.65, 29.47], [-2.7, 5.82, 29.23], [-3.11, 12.06, 28.99], [-2.37, 3.65, 28.48], [-8.88, 7.34, 28.22], [-6.07, 5.36, 27.94], [3.89, 6.81, 27.48], [-0.68, 9.73, 27.28], [-3.62, 11.91, 44.44], [1.8, 8.16, 44.35], [-3.18, 9.77, 43.72], [-0.37, 7.87, 43.64], [2.62, 4.76, 43.48], [-1.07, 9.86, 42.7], [-6.54, 9.57, 42.48], [0.56, 4.66, 42.44], [-4.37, 9.88, 41.8], [0.09, 6.81, 41.69], [3.06, 4.94, 39.69], [-2.35, 8.66, 39.51], [2.6, 7.08, 38.94], [-0.18, 8.96, 38.83], [-5.64, 8.67, 38.69], [0.54, 6.97, 37.86], [-6.35, 10.65, 37.72], [-3.58, 8.77, 37.61], [1.35, 3.56, 37.04], [-3.11, 6.64, 36.86], [-3.61, 12.01, 34.92], [1.8, 8.28, 34.74], [-3.13, 9.87, 34.17], [-0.36, 7.99, 34.07], [2.63, 4.89, 33.92], [-1.07, 9.98, 33.09], [-6.52, 9.69, 32.95], [0.57, 4.79, 32.84], [-4.36, 9.98, 32.27], [0.09, 6.92, 32.1], [2.63, 4.43, 29.83], [-2.29, 8.63, 30.05], [2.41, 6.5, 29.42], [-0.28, 8.74, 29.44], [-5.83, 8.56, 27.08], [0.37, 6.67, 28.26], [-7.27, 10.32, 26.68], [-3.09, 9.17, 27.11], [0.4, 3.35, 27.31], [-2.86, 6.73, 27.1]], "relaxed_positions_A": [[-5.37, 4.73, 6.92], [-2.42, 11.46, 6.76], [-2.27, 8.01, 7.25], [-0.53, 7.91, 6.88], [-7.93, 6.41, 7.7], [-4.9, 13.14, 7.73], [-0.01, 9.66, 7.75], [-2.77, 9.68, 7.86], [-5.26, 6.38, 9.69], [-7.41, 6.29, 9.72], [-2.37, 9.66, 9.78], [-0.5, 9.54, 9.78], [-2.96, 8.08, 10.59], [-4.86, 7.99, 10.66], [-4.94, 4.52, 10.7], [-2.78, 11.26, 10.74], [-0.31, 8.01, 12.56], [-2.47, 7.97, 12.58], [-2.38, 11.28, 12.63], [-5.43, 4.39, 12.69], [-2.96, 9.74, 13.5], [-4.84, 9.63, 13.56], [-4.94, 6.16, 13.6], [-7.71, 6.12, 13.62], [-0.31, 9.64, 15.46], [-2.47, 9.59, 15.48], [-7.31, 6.12, 15.53], [-5.43, 6.02, 15.58], [-2.96, 11.36, 16.39], [-4.84, 11.26, 16.45], [-0.0, 7.78, 16.5], [-2.77, 7.74, 16.52], [-5.24, 4.48, 18.35], [-2.47, 11.22, 18.38], [-2.38, 7.75, 18.42], [-0.5, 7.64, 18.48], [-7.9, 6.2, 19.29], [-4.84, 12.88, 19.35], [-0.0, 9.41, 19.39], [-2.77, 9.37, 19.42], [-5.23, 6.09, 21.25], [-7.41, 6.06, 21.3], [-2.35, 9.43, 21.32], [-0.47, 9.35, 21.42], [-2.98, 7.93, 22.18], [-4.87, 7.73, 22.21], [-4.87, 4.32, 22.38], [-2.83, 10.99, 22.35], [-0.27, 7.75, 24.22], [-2.43, 7.73, 24.12], [-2.5, 11.06, 24.28], [-5.59, 4.16, 24.38], [-3.19, 9.44, 25.3], [-5.03, 9.24, 24.9], [-4.92, 6.0, 25.19], [-8.02, 5.85, 25.05], [-5.37, 11.51, 6.92], [2.52, 4.68, 6.76], [-7.2, 8.01, 7.25], [-5.46, 7.91, 6.88], [1.93, 6.41, 7.7], [0.04, 6.36, 7.73], [-4.94, 9.66, 7.75], [-7.7, 9.68, 7.86], [4.61, 6.38, 9.69], [2.46, 6.29, 9.72], [-7.3, 9.66, 9.78], [-5.43, 9.54, 9.78], [-7.9, 8.08, 10.59], [0.08, 1.21, 10.66], [-4.94, 11.3, 10.7], [2.16, 4.48, 10.74], [-5.24, 8.01, 12.56], [-7.4, 7.97, 12.58], [2.56, 4.5, 12.63], [-5.43, 11.18, 12.69], [1.97, 2.95, 13.5], [0.09, 2.85, 13.56], [-4.94, 12.94, 13.6], [2.16, 6.12, 13.62], [-5.24, 9.64, 15.46], [-7.4, 9.59, 15.48], [2.56, 6.12, 15.53], [-5.43, 12.8, 15.58], [1.97, 4.58, 16.39], [0.09, 4.47, 16.45], [-4.94, 7.78, 16.5], [-7.71, 7.74, 16.52], [-5.24, 11.26, 18.35], [2.46, 4.44, 18.38], [-7.31, 7.75, 18.42], [-5.43, 7.64, 18.48], [1.97, 6.2, 19.29], [0.09, 6.1, 19.35], [-4.94, 9.41, 19.39], [-7.71, 9.37, 19.42], [-5.26, 12.89, 21.26], [2.45, 6.08, 21.27], [-7.34, 9.36, 21.3], [-5.45, 9.29, 21.37], [-7.91, 7.82, 22.2], [0.09, 0.95, 22.21], [-4.94, 11.05, 22.27], [2.08, 4.2, 22.2], [-5.43, 7.69, 24.02], [-7.58, 7.67, 24.24], [2.48, 4.31, 24.0], [-5.52, 10.89, 24.26], [1.91, 2.85, 25.09], [0.01, 2.7, 24.94], [-5.1, 12.71, 25.23], [2.13, 5.88, 24.93], [-0.44, 4.73, 6.92], [-2.42, 4.68, 6.76], [2.67, 8.01, 7.25], [-0.53, 1.12, 6.88], [-3.0, 6.41, 7.7], [-4.9, 6.36, 7.73], [-0.01, 2.88, 7.75], [-2.77, 2.9, 7.86], [-0.33, 6.38, 9.69], [-2.48, 6.29, 9.72], [-2.37, 2.87, 9.78], [-0.5, 2.75, 9.78], [1.97, 8.08, 10.59], [0.08, 7.99, 10.66], [-0.01, 4.52, 10.7], [-2.78, 4.48, 10.74], [-0.31, 1.23, 12.56], [2.46, 7.97, 12.58], [-2.38, 4.5, 12.63], [-0.5, 4.39, 12.69], [-2.96, 2.95, 13.5], [0.09, 9.63, 13.56], [-0.0, 6.16, 13.6], [-2.77, 6.12, 13.62], [-0.31, 2.85, 15.46], [-2.47, 2.81, 15.48], [-2.38, 6.12, 15.53], [-0.5, 6.02, 15.58], [-2.96, 4.58, 16.39], [-4.84, 4.47, 16.45], [-0.0, 1.0, 16.5], [2.16, 7.74, 16.52], [-0.31, 4.48, 18.35], [-2.47, 4.44, 18.38], [2.56, 7.75, 18.42], [-0.5, 0.86, 18.48], [-2.96, 6.2, 19.29], [-4.84, 6.1, 19.35], [-0.0, 2.63, 19.39], [-2.77, 2.59, 19.42], [-0.33, 6.17, 21.25], [-2.51, 6.12, 21.31], [-2.36, 2.58, 21.27], [-0.48, 2.5, 21.37], [1.98, 7.85, 22.18], [0.12, 7.77, 22.24], [-0.08, 4.33, 22.24], [-2.7, 4.18, 22.16], [-0.28, 1.03, 24.15], [2.46, 7.8, 24.19], [-2.37, 4.27, 24.07], [-0.5, 4.33, 24.28], [-2.92, 2.8, 25.0], [0.22, 9.44, 24.97], [0.18, 5.99, 25.37], [-3.15, 5.9, 24.33], [-6.16, 8.42, 44.42], [-0.74, 4.67, 44.33], [-5.72, 6.28, 43.7], [-2.91, 4.38, 43.63], [0.08, 1.27, 43.46], [-3.61, 6.37, 42.68], [-4.15, 12.86, 42.46], [2.96, 7.96, 42.42], [-6.91, 6.38, 41.78], [-2.45, 3.32, 41.67], [0.52, 1.45, 39.67], [-4.89, 5.17, 39.49], [0.06, 3.58, 38.92], [-2.73, 5.46, 38.81], [-3.24, 11.96, 38.68], [-2.0, 3.48, 37.84], [-8.9, 7.16, 37.7], [-6.12, 5.28, 37.59], [3.74, 6.86, 37.02], [-0.71, 9.93, 36.84], [-6.15, 8.52, 34.9], [-0.74, 4.79, 34.72], [-5.67, 6.38, 34.15], [-2.9, 4.5, 34.05], [0.09, 1.39, 33.9], [-3.62, 6.48, 33.07], [-9.06, 6.19, 32.93], [-1.97, 1.29, 32.82], [-6.9, 6.49, 32.25], [-2.45, 3.43, 32.08], [0.43, 1.49, 30.21], [-4.92, 5.48, 29.78], [-0.23, 3.61, 29.49], [-2.71, 5.73, 29.24], [-3.16, 11.96, 28.91], [-2.35, 3.53, 28.53], [-8.83, 7.31, 28.22], [-6.07, 5.29, 27.9], [3.9, 6.89, 27.48], [-0.66, 9.76, 27.32], [-3.69, 11.81, 44.42], [1.73, 8.06, 44.33], [-3.25, 9.67, 43.7], [-0.45, 7.77, 43.63], [2.55, 4.66, 43.46], [-1.15, 9.76, 42.68], [-6.62, 9.47, 42.46], [0.49, 4.56, 42.42], [-4.44, 9.78, 41.78], [0.02, 6.71, 41.67], [2.99, 4.84, 39.67], [-2.42, 8.56, 39.49], [2.52, 6.98, 38.92], [-0.26, 8.85, 38.81], [-5.71, 8.57, 38.68], [0.46, 6.87, 37.84], [-6.43, 10.55, 37.7], [-3.65, 8.67, 37.59], [1.28, 3.46, 37.02], [-3.18, 6.53, 36.84], [-3.68, 11.91, 34.9], [1.73, 8.18, 34.72], [-3.21, 9.77, 34.15], [-0.44, 7.89, 34.05], [2.56, 4.78, 33.9], [-1.15, 9.87, 33.07], [-6.59, 9.59, 32.93], [0.5, 4.68, 32.82], [-4.43, 9.88, 32.25], [0.02, 6.82, 32.08], [2.67, 4.47, 29.84], [-2.33, 8.52, 30.01], [2.43, 6.53, 29.43], [-0.31, 8.69, 29.47], [-5.8, 8.56, 27.08], [0.39, 6.69, 28.22], [-7.24, 10.36, 26.68], [-3.13, 9.11, 27.11], [0.43, 3.36, 27.32], [-2.86, 6.6, 27.07]], "largest_force_eV_per_A": 0.024}, "notes_on_the_results": {"warnings": ["The joined cell has rearranged, moving an atom of S in As₂S₃ by 2.1 Å, and another search could end elsewhere."]}, "run_times": ["structure search with the learned potential PET-MAD and D3 (248 atoms): 699 s on 16 vCPUs (AMD EPYC).", "r²SCAN+rVV10 potentials and edges of a bulk crystal in our DFT code, 2 runs (8 to 20 atoms): 4 to 8 s each on 16 vCPUs (AMD EPYC).", "HSE06 band edges of a bulk crystal in our DFT code, 2 runs (8 to 20 atoms): 5 to 20 s each on 16 vCPUs (AMD EPYC).", "r²SCAN+rVV10 relaxation of a slab in our DFT code, 3 runs (80 to 248 atoms): 88 to 748 s each on 16 vCPUs (AMD EPYC).", "r²SCAN+rVV10 single point of a slab in our DFT code, 3 runs (80 to 248 atoms): 77 to 422 s each on 16 vCPUs (AMD EPYC, Intel Xeon)."]}